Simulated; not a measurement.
{"material": "Fd-3m MgAl₂O₄(110) on Pnma SrZrO₃(001)", "family": "junctions of semiconductors and insulators", "design": {"substrate": "SrZrO3", "film": "MgAl2O4", "fit": 1}, "method": "One abrupt interface between two stoichiometric slabs in vacuum, at 0 K, with the film strained to the substrate. Indices are on the axes of each space group's standard setting. Each crystal was relaxed beforehand in r²SCAN+rVV10 in VASP. The learned potential PET-MAD ranked its faces and endings, and with D3 chose the arrangement, and but for magnetic metals and some other magnets set the film's thinning and inner displacements and each slab's far face, which DFT holds as they are. r²SCAN+rVV10 in our DFT code (PAW, 480 eV, dipole correction) relaxed up to 6 Å on each side of the interface, and the same atoms of each slab alone, for up to three pairs of endings. The values are those of the pair with the highest work of separation less the cost of its two cuts, which is the potential's less what the bare slabs gain in DFT. Band edges are those of the unstrained bulk crystals in HSE06, plus any spin–orbit shift from r²SCAN in VASP, lined up by the atoms' potentials in each slab's middle, and followed to the interface along any field there.", "check_against_measurements": {"summary": "The valence offsets were compared with published measurements on 103 pairs, whatever face was measured, and the conduction offsets on 40, many of them derived from measured gaps. They were 0.91 and 0.93 eV off (root mean square). Half of the valence offsets were within 0.38 eV, but 19 missed by over 1 eV, and the worst by 3.9 eV. Sorted afterwards, those with a face that is said to be made neutral by a partly filled plane, or with a warning of a field, did no better than predicting no change, and those with a gap of over 6 eV were about 1.2 eV off. The work and the dipole are unchecked. About a fifth of the library was added after this comparison: most of its magnets, ordered alloys and semimetals, every crystal of over 24 atoms, and those with Pr, Nd or a noble gas.", "properties": {"valence offset": {"bar": "missed, with a mean error in a change of 0.92 eV, against a bar of 0.35 and 1.76 for predicting no change", "least_change_taken_as_resolved": "0.95 eV"}, "conduction offset": {"bar": "missed, with a mean error in a change of 0.70 eV, against a bar of 0.35 and 1.42 for predicting no change", "least_change_taken_as_resolved": "0.95 eV"}}}, "known_limit": "Our DFT code often warns that a k-mesh, which is shifted off Γ, lacks the crystal's symmetry. For 107 bulk crystals with that warning, the HSE06 gaps were within 0.1 eV of VASP's. Its effect on the slabs is untested.", "warnings": ["Nothing tests how far the two crystals would react in time, or whether this interface could be grown. Other faces, endings or oxygen contents can give very different values."], "caution": "Some of these results are doubtful; see the notes after them.", "substrate": {"formula": "SrZrO3", "space_group": "Pnma", "lattice_lengths_A": [5.826, 8.203, 5.782], "face": "(001)", "cells_in_the_ending": 1, "outer_planes_before_relaxing": "O, O at 0.4 Å, O at 1.2 Å, Sr₂Zr₂ at 1.7 Å (the cut goes through a plane of O₂, and leaves it partly filled, with O)", "on_the_relaxed_bare_face": "each element's outermost atom lies at a depth of 0.0 Å for O, 0.9 Å for Sr and 1.0 Å for Zr", "hse06_gap_eV": 5.3, "r2scan_rvv10_gap_without_spin_orbit_coupling_eV": 4.28, "spin_orbit_coupling_included": true, "bare_ionisation_energy_eV": 7.31, "bare_electron_affinity_eV": 2.01}, "film": {"formula": "MgAl2O4", "space_group": "Fd-3m", "lattice_lengths_A": [8.062, 8.062, 8.062], "face": "(110)", "cells_in_the_ending": 1, "outer_planes_before_relaxing": "AlO, O at 0.3 Å, Mg₂Al₂O₄ at 1.6 Å, Al₂O₂ at 2.9 Å (the cut goes through a plane of Al₂O₂, and leaves it partly filled, with AlO)", "on_the_relaxed_bare_face": "each element's outermost atom lies at a depth of 0.0 Å for O, 0.3 Å for Al and 1.2 Å for Mg", "note": "The lattice lengths are the unstrained crystal's, and the bare levels the strained film's.", "hse06_gap_eV": 7.27, "r2scan_rvv10_gap_without_spin_orbit_coupling_eV": 6.22, "spin_orbit_coupling_included": false, "bare_ionisation_energy_eV": 8.02, "bare_electron_affinity_eV": 0.75}, "fit": "1 cell of MgAl₂O₄(110) on 1 of SrZrO₃(001), with [1-10] along [100], in 47.8 Å² and 168 atoms; the film is strained by +2.2% and +1.8% in the plane and −0.9% along its normal", "values": {"valence_offset_eV": -0.13, "conduction_offset_eV": 1.83, "work_of_separation_J_per_m2": 2.85, "shortest_distance_across_A": 1.82, "interface_dipole_eV": 0.58, "alignment": "between types I and II, as the two valence edges are nearly level"}, "standard_errors": {"work_of_separation_J_per_m2": 0.07, "valence_offset_eV": 0.03, "conduction_offset_eV": 0.03, "interface_dipole_eV": 0.11}, "definitions": {"valence_offset_eV": "The film's valence edge less the substrate's.", "conduction_offset_eV": "The film's conduction edge less the substrate's.", "work_of_separation_J_per_m2": "The energy to part the interface into two relaxed slabs, with the film still strained.", "shortest_distance_across_A": "The shortest distance between an atom of the substrate and one of the film.", "interface_dipole_eV": "How far joining raises the film's levels against the substrate's, from where a common vacuum level puts them.", "standard_errors": "Rough allowances for tied endings, a field in a slab, charge in r²SCAN's bands or a semimetal's gap on the k-mesh. They aren't statistical, and leave out the method's own error."}, "search": ["the learned potential PET-MAD, with D3's dispersion, relaxed 30 placings of 2 pairs of endings, and has a work of separation of 2.90 J/m² for this one", "SrZrO₃ ends, before relaxing and in one cell of its face, in O, O at 0.4 Å, O at 1.2 Å, Sr₂Zr₂ at 1.7 Å (the cut goes through a plane of O₂, and leaves it partly filled, with O)", "MgAl₂O₄ ends, before relaxing and in one cell of its face, in AlO, O at 0.3 Å, Mg₂Al₂O₄ at 1.6 Å, Al₂O₂ at 2.9 Å (the cut goes through a plane of Al₂O₂, and leaves it partly filled, with AlO)"], "other_endings": ["in the same DFT with SrZrO₃ ending in O₂, O at 0.8 Å, Sr₂Zr₂ at 1.2 Å, O at 1.6 Å, which ranks 0.00 J/m² behind: valence offset −0.20 eV, conduction offset +1.77 eV, dipole +0.80 eV and work of separation 2.70 J/m², with a bare ionisation energy of 7.03 eV for SrZrO₃ and Al–O nearest across (its joined cell's furthest atom, of O, moved 0.73 Å)", "another pair of endings ties with the first, in this ranking or in the potential's alone, so its values could have come first"], "bonding": "shortest distance across 1.82 Å (Al–O, the film's atom first); contacts within 1.17 times their covalent radii and 0.7 Å of both atoms' shortest: Al–O 6.3 per nm² at 1.82–1.91 Å, Mg–O 2.1 per nm² at 1.96 Å, O–Zr 4.2 per nm² at 2.05–2.12 Å, O–Sr 6.3 per nm² at 2.48–2.52 Å", "structure": {"cell_A": [[5.826, 0.0, 0.0], [0.0, 8.203, 0.0], [0.0, 0.0, 53.76]], "symbols": "O O O Sr Zr Zr Sr O O O O O O Sr Zr Zr Sr O O O O O O Sr Zr Zr Sr O O O O O O Sr Zr Zr Sr O O O O O O Sr Zr Zr Sr O O O O O O Sr Zr Zr Sr O O O O O O Sr Zr Zr Sr O O O O Al O Mg Mg Al Al O O O O O O Al Al O O Mg Mg Al Al O O O O O O Al Al O O Mg Mg Al Al O O O O O O Al Al O O Mg Mg Al Al O O O O O O Al Al O O Mg Mg Al Al O O O O O O Al Al O O Mg Mg Al Al O O O O O O Al Al O O Mg Mg Al Al O O O O O Al O", "substrate_atoms": 70, "positions_from_the_learned_potential_A": [[3.85, 0.06, 6.91], [1.86, 4.0, 7.03], [0.12, 6.17, 7.58], [2.95, 2.09, 7.95], [5.5, 8.14, 7.93], [0.2, 4.14, 8.02], [2.79, 6.2, 7.86], [5.69, 2.05, 8.14], [4.08, 4.37, 9.1], [4.4, 7.76, 9.49], [1.12, 4.29, 9.76], [1.45, 8.01, 9.37], [2.85, 2.05, 10.46], [5.74, 6.19, 10.86], [2.89, 8.2, 10.86], [2.96, 4.1, 10.85], [0.15, 2.05, 10.85], [2.91, 6.14, 11.28], [4.59, 3.79, 12.09], [4.59, 0.31, 12.09], [1.67, 3.79, 12.53], [1.67, 0.31, 12.53], [0.11, 6.15, 13.33], [3.09, 2.05, 13.72], [0.0, 0.0, 13.75], [0.0, 4.1, 13.75], [2.74, 6.15, 13.79], [5.72, 2.05, 14.17], [4.15, 4.41, 14.98], [4.15, 7.89, 14.98], [1.24, 4.41, 15.42], [1.24, 7.89, 15.42], [2.81, 2.05, 16.22], [5.65, 6.15, 16.61], [2.91, 0.0, 16.64], [2.91, 4.1, 16.64], [0.18, 2.05, 16.68], [3.02, 6.15, 17.07], [4.59, 3.79, 17.87], [4.59, 0.31, 17.87], [1.67, 3.79, 18.31], [1.67, 0.31, 18.31], [0.11, 6.15, 19.11], [3.09, 2.05, 19.5], [0.0, 0.0, 19.54], [0.0, 4.1, 19.54], [2.74, 6.15, 19.57], [5.72, 2.05, 19.96], [4.15, 4.41, 20.76], [4.15, 7.89, 20.76], [1.24, 4.19, 21.22], [1.26, 8.09, 21.18], [3.22, 2.06, 22.12], [5.81, 6.16, 22.28], [2.92, 0.01, 22.46], [2.91, 4.09, 22.46], [0.07, 2.02, 22.44], [2.59, 6.15, 22.66], [4.63, 4.45, 23.68], [4.65, 7.91, 23.58], [1.76, 3.76, 24.19], [1.69, 0.42, 24.07], [0.51, 6.18, 25.42], [3.03, 1.98, 26.03], [5.79, 0.1, 25.26], [0.0, 4.05, 25.28], [3.11, 6.1, 25.11], [5.4, 2.08, 25.12], [4.22, 4.3, 26.68], [1.14, 8.15, 26.97], [0.88, 7.84, 46.85], [0.86, 6.22, 46.39], [0.85, 4.4, 46.46], [0.85, 1.1, 45.54], [3.76, 7.19, 45.22], [5.36, 4.09, 45.12], [2.16, 4.09, 45.11], [2.22, 6.04, 45.19], [2.36, 2.32, 45.19], [5.31, 6.05, 45.2], [5.17, 2.32, 45.2], [0.85, 4.37, 43.85], [3.77, 4.12, 44.16], [3.76, 2.1, 44.02], [0.85, 6.28, 43.75], [0.85, 8.17, 43.76], [3.76, 0.21, 43.76], [3.76, 5.23, 42.48], [0.85, 3.07, 42.41], [2.31, 0.13, 42.46], [5.22, 0.13, 42.47], [5.04, 2.02, 42.45], [5.36, 6.39, 42.43], [2.49, 2.02, 42.45], [2.16, 6.39, 42.43], [3.76, 0.22, 41.2], [0.85, 8.19, 41.2], [0.85, 6.26, 41.05], [3.76, 2.15, 41.05], [3.76, 4.09, 40.91], [0.85, 4.32, 40.91], [0.85, 1.15, 39.64], [3.76, 7.25, 39.64], [5.22, 4.2, 39.64], [2.31, 4.2, 39.64], [2.15, 6.13, 39.64], [2.47, 2.28, 39.64], [5.38, 6.13, 39.64], [5.06, 2.28, 39.64], [0.85, 4.32, 38.37], [3.76, 4.09, 38.37], [3.76, 2.15, 38.23], [0.85, 6.25, 38.23], [0.85, 8.19, 38.08], [3.76, 0.22, 38.08], [3.76, 5.26, 36.82], [0.85, 3.15, 36.81], [2.31, 0.1, 36.82], [5.22, 0.1, 36.82], [5.06, 2.03, 36.82], [5.38, 6.38, 36.81], [2.46, 2.03, 36.82], [2.15, 6.38, 36.82], [3.76, 0.22, 35.55], [0.85, 8.19, 35.55], [0.85, 6.26, 35.4], [3.76, 2.15, 35.4], [3.76, 4.09, 35.26], [0.85, 4.32, 35.26], [0.85, 1.15, 33.99], [3.76, 7.25, 33.99], [5.22, 4.2, 33.99], [2.31, 4.2, 33.99], [2.15, 6.13, 33.99], [2.47, 2.28, 33.99], [5.38, 6.13, 33.99], [5.06, 2.28, 33.99], [0.85, 4.32, 32.72], [3.76, 4.09, 32.72], [3.76, 2.15, 32.58], [0.85, 6.25, 32.58], [0.85, 8.19, 32.44], [3.76, 0.22, 32.43], [3.77, 5.25, 31.15], [0.84, 3.12, 31.18], [2.32, 0.11, 31.17], [5.22, 0.12, 31.18], [5.05, 2.02, 31.18], [5.37, 6.39, 31.2], [2.48, 2.03, 31.15], [2.16, 6.38, 31.19], [3.77, 0.21, 29.86], [0.85, 8.16, 29.93], [0.84, 6.25, 29.85], [3.8, 2.13, 29.66], [3.77, 4.15, 29.53], [0.85, 4.37, 29.68], [0.85, 1.2, 28.44], [3.82, 7.31, 28.24], [5.21, 4.15, 28.3], [2.25, 4.18, 28.5], [2.24, 6.1, 28.34], [2.42, 2.35, 28.4], [5.41, 6.13, 28.41], [5.15, 2.33, 28.44], [1.01, 4.29, 27.12], [0.86, 6.36, 27.2], [4.13, 7.94, 26.41]], "relaxed_positions_A": [[3.85, 0.06, 6.91], [1.86, 4.0, 7.03], [0.12, 6.17, 7.58], [2.95, 2.09, 7.95], [5.5, 8.14, 7.93], [0.2, 4.14, 8.02], [2.79, 6.2, 7.86], [5.69, 2.05, 8.14], [4.08, 4.37, 9.1], [4.4, 7.76, 9.49], [1.12, 4.29, 9.76], [1.45, 8.01, 9.37], [2.85, 2.05, 10.46], [5.74, 6.19, 10.86], [2.89, 8.2, 10.86], [2.96, 4.1, 10.85], [0.15, 2.05, 10.85], [2.91, 6.14, 11.28], [4.59, 3.79, 12.09], [4.59, 0.31, 12.09], [1.67, 3.79, 12.53], [1.67, 0.31, 12.53], [0.11, 6.15, 13.33], [3.09, 2.05, 13.72], [0.0, 0.0, 13.75], [0.0, 4.1, 13.75], [2.74, 6.15, 13.79], [5.72, 2.05, 14.17], [4.15, 4.41, 14.98], [4.15, 7.89, 14.98], [1.24, 4.41, 15.42], [1.24, 7.89, 15.42], [2.81, 2.05, 16.22], [5.65, 6.15, 16.61], [2.91, 0.0, 16.64], [2.91, 4.1, 16.64], [0.18, 2.05, 16.68], [3.02, 6.15, 17.07], [4.59, 3.79, 17.87], [4.59, 0.31, 17.87], [1.67, 3.79, 18.31], [1.67, 0.31, 18.31], [0.11, 6.15, 19.11], [3.09, 2.05, 19.5], [0.0, 0.0, 19.54], [0.0, 4.1, 19.54], [2.74, 6.15, 19.57], [5.72, 2.05, 19.96], [4.15, 4.41, 20.76], [4.15, 7.89, 20.76], [1.24, 4.19, 21.22], [1.26, 8.1, 21.18], [3.21, 2.06, 22.13], [5.82, 6.16, 22.28], [2.92, 0.01, 22.46], [2.92, 4.09, 22.46], [0.09, 2.02, 22.44], [2.58, 6.15, 22.66], [4.62, 4.47, 23.68], [4.65, 7.89, 23.58], [1.75, 3.75, 24.2], [1.7, 0.42, 24.08], [0.5, 6.18, 25.42], [3.02, 1.97, 26.0], [5.79, 0.11, 25.25], [-0.01, 4.05, 25.28], [3.12, 6.11, 25.11], [5.38, 2.08, 25.09], [4.21, 4.29, 26.69], [1.15, 8.15, 26.96], [0.88, 7.84, 46.87], [0.86, 6.22, 46.4], [0.86, 4.4, 46.47], [0.86, 1.1, 45.55], [3.76, 7.19, 45.23], [5.37, 4.09, 45.13], [2.17, 4.09, 45.13], [2.22, 6.04, 45.2], [2.36, 2.32, 45.2], [5.32, 6.05, 45.22], [5.17, 2.32, 45.21], [0.85, 4.37, 43.86], [3.77, 4.13, 44.17], [3.77, 2.11, 44.03], [0.85, 6.28, 43.77], [0.86, 8.17, 43.77], [3.77, 0.21, 43.77], [3.77, 5.23, 42.49], [0.85, 3.07, 42.42], [2.31, 0.14, 42.48], [5.23, 0.13, 42.48], [5.04, 2.02, 42.46], [5.37, 6.39, 42.44], [2.49, 2.02, 42.46], [2.17, 6.39, 42.44], [3.77, 0.22, 41.21], [0.85, 8.19, 41.21], [0.85, 6.26, 41.06], [3.77, 2.15, 41.06], [3.77, 4.09, 40.92], [0.86, 4.32, 40.92], [0.86, 1.16, 39.65], [3.77, 7.26, 39.65], [5.22, 4.21, 39.65], [2.31, 4.2, 39.65], [2.15, 6.13, 39.65], [2.47, 2.28, 39.65], [5.38, 6.13, 39.65], [5.07, 2.28, 39.65], [0.86, 4.32, 38.38], [3.77, 4.09, 38.38], [3.77, 2.15, 38.24], [0.85, 6.26, 38.24], [0.85, 8.19, 38.09], [3.77, 0.22, 38.09], [3.77, 5.26, 36.83], [0.85, 3.15, 36.83], [2.31, 0.1, 36.83], [5.22, 0.1, 36.83], [5.06, 2.03, 36.83], [5.38, 6.38, 36.83], [2.47, 2.03, 36.83], [2.15, 6.38, 36.83], [3.77, 0.22, 35.56], [0.85, 8.19, 35.56], [0.85, 6.26, 35.41], [3.77, 2.15, 35.41], [3.77, 4.09, 35.27], [0.86, 4.32, 35.27], [0.86, 1.16, 34.0], [3.77, 7.26, 34.0], [5.22, 4.21, 34.0], [2.31, 4.2, 34.0], [2.15, 6.13, 34.0], [2.47, 2.28, 34.0], [5.38, 6.13, 34.0], [5.07, 2.28, 34.0], [0.86, 4.32, 32.74], [3.77, 4.09, 32.73], [3.77, 2.15, 32.59], [0.85, 6.26, 32.59], [0.85, 8.19, 32.45], [3.77, 0.22, 32.44], [3.77, 5.25, 31.16], [0.85, 3.13, 31.18], [2.32, 0.11, 31.17], [5.22, 0.11, 31.18], [5.05, 2.02, 31.19], [5.38, 6.38, 31.21], [2.48, 2.03, 31.16], [2.16, 6.38, 31.19], [3.77, 0.21, 29.87], [0.86, 8.16, 29.93], [0.84, 6.25, 29.85], [3.8, 2.13, 29.67], [3.77, 4.14, 29.53], [0.85, 4.37, 29.68], [0.86, 1.19, 28.44], [3.81, 7.31, 28.24], [5.22, 4.14, 28.3], [2.26, 4.17, 28.49], [2.24, 6.09, 28.34], [2.43, 2.35, 28.4], [5.42, 6.14, 28.41], [5.16, 2.33, 28.45], [1.01, 4.28, 27.12], [0.86, 6.37, 27.19], [4.13, 7.95, 26.41]], "largest_force_eV_per_A": 0.068}, "notes_on_the_results": {"warnings": ["SrZrO₃'s bare levels, and so the dipole, are those of its partly filled plane, and may be far from a real surface's. So may the line-up, where the crystals hardly bond.", "MgAl₂O₄'s bare levels, and so the dipole, are those of its partly filled plane, and may be far from a real surface's. So may the line-up, where the crystals hardly bond.", "The joined cell has rearranged, moving an atom of O in MgAl₂O₄ by 2.6 Å, and another search could end elsewhere.", "The crystals have begun to react or mix, and the values include that. These atoms have lost at least half of their shortest bonds to their own crystal, and are bonded to the other: 1 O of MgAl₂O₄ (from Al to Zr)."]}, "run_times": ["structure search with the learned potential PET-MAD and D3 (168 atoms): 499 s on 16 vCPUs (AMD EPYC).", "r²SCAN+rVV10 potentials and edges of a bulk crystal in our DFT code, 2 runs (14 to 20 atoms): 4 to 7 s each on 16 vCPUs (AMD EPYC).", "HSE06 band edges of a bulk crystal in our DFT code (20 atoms): 8 s on 60 vCPUs (AMD EPYC).", "HSE06 band edges of a bulk crystal in our DFT code (14 atoms): 11 s on 16 vCPUs (Intel Xeon).", "r²SCAN+rVV10 relaxation of a slab in our DFT code, 5 runs (70 to 168 atoms): 87 to 391 s each on 16 vCPUs (Intel Xeon).", "r²SCAN+rVV10 single point of a slab in our DFT code, 5 runs (70 to 168 atoms): 56 to 193 s each on 16 vCPUs (Intel Xeon)."]}